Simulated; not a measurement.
{"series": "Au clusters on 4H-SiC(0001), with one H on each top Si atom", "what_changes": "the number of atoms", "about": "These values are gathered from the members' own records, and the series may have further members that aren't given here. A pair of members is compared in the methods that have both. The methods disagree on it if two put it in opposite orders, each by more than any stated margin, and it's otherwise too close to tell if one is within that margin. Signs are counted likewise. A percentage is null where the mean size is within the margin. Agreement between methods doesn't show that they're right.", "quantities": [{"quantity": "energy per atom over the bulk metal, in eV", "methods_and_checks": ["Slab DFT in our DFT code, on the lowest flat and heaped clusters that a search with learned potentials and DFT found. Each semilocal method relaxed those, and any hybrid's or VASP's values are single points. A positive binding is a gain. One that breaks or much stretches a bond of the slab counts as reacted, and is used only where no other was found, or where most clusters react. A cluster is heaped if an atom sits on top of others, or stands over 1.2 Å above one and clearly further from the slab, so an upright one counts. Any other is called flat, and can be tilted, puckered or even three-dimensional. Either may be a saddle. This method missed our own marks against measurements. In r²SCAN+rVV10, dimers' binding on metals had a median error of 47% (0.09 eV; always guessing the measured median gives 34%), too strong in 6 of 14, with the right sign in 10 of 11 changes over 0.1 eV. Lone atoms' binding, nearly all on metals, had a median error of 26% (0.53 eV; always guessing the measured median gives 15%), too strong in 21 of 26, with the right sign in 48 of 62 changes over 0.1 eV. Whether the flat cluster of six is the lower gave the observed wetting in 50 of 59 pairs, and wrongly said 'wets' in 9 and 'does not wet' in 0, while guessing that metals alone are wetted gets 50. No nitride, silica or passivated face was among these. The search can miss a form's lowest cluster, and the slab, its mesh or a sheet's cell can be too small. A search of twice the effort from another seed, on 25 random pairs whose surface mostly stays intact, ended over 0.1 eV lower for 8 of 129 structures and as much higher for 1 (by at most 1.2 eV, or 11% of that one's binding against free atoms). It found 6 forms that the first hadn't, and missed 3. With a denser mesh (and a metal one layer thicker) or a wider sheet, the binding per atom of 12 clusters of four against free atoms moved by at most 0.09 eV (2%). Heaped less flat moved by at most 0.11 eV (10% of its mean size), but for one case whose new search missed the lowest heap, by 2.0 eV."], "members": [{"member": "2 atoms", "note": "The surface reacts, and a lower structure may well have been missed.", "r²SCAN+rVV10": 1.5, "PBEsol": 1.38, "rev-vdW-DF2": 1.29}, {"member": "3 atoms", "note": "The surface reacts, and a lower structure may well have been missed.", "r²SCAN+rVV10": 1.53, "PBEsol": 1.38, "rev-vdW-DF2": 1.35}], "agreement": {"margin": 0.04, "all methods": {"on_each_member's_sign": {"agree": 2, "disagree": 0}, "on_each_pair's_order": {"agree": 0, "disagree": 0, "too_close_to_tell": 1}}, "PBEsol against r²SCAN+rVV10": {"on_each_member's_sign": {"agree": 2, "disagree": 0}, "on_each_pair's_order": {"agree": 0, "disagree": 0, "too_close_to_tell": 1}, "mean_difference": -0.135, "mean_absolute_difference_as_percent_of_the_mean_size": 8.9, "mean_absolute_difference_in_changes_between_members_as_percent_of_their_mean_size": null}, "rev-vdW-DF2 against r²SCAN+rVV10": {"on_each_member's_sign": {"agree": 2, "disagree": 0}, "on_each_pair's_order": {"agree": 0, "disagree": 0, "too_close_to_tell": 1}, "mean_difference": -0.195, "mean_absolute_difference_as_percent_of_the_mean_size": 12.9, "mean_absolute_difference_in_changes_between_members_as_percent_of_their_mean_size": null}}}]}